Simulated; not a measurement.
{"series": "Wet etching by water, helped by ethylenediamine, with 3 further water molecules: Si(OH)₃ bound to another Si through O", "what_changes": "the group that leaves", "about": "These values are gathered from the members' own records, and the series may have further members that aren't given here. A pair of members is compared in the methods that have both. The methods disagree on it if two put it in opposite orders, each by more than any stated margin, and it's otherwise too close to tell if one is within that margin. Signs are counted likewise. A percentage is null where the mean size is within the margin. Agreement between methods doesn't show that they're right.", "quantities": [{"quantity": "the free-energy barrier at 25 °C, in kJ/mol, as the largest rise from the separate reactants, their complex or an intermediate", "methods_and_checks": ["Each cluster is a free molecule, whose name gives the bond that breaks after a dash, or as atoms 1 and 2 of its SMILES, and one step's rate isn't a film's etch rate. The functionals' values are def2-TZVPD single points by PySCF 2.15.1, in SMD water unless another continuum is named, on B3LYP-D4's structures, which a learned potential proposed, and with B3LYP-D4's vibrations. Any CCSD(T) is Psi4 1.11's DLPNO, with MP2's correction to the basis limit and ωB97M-V's solvation. The separate reactants are the cluster alone, and the etchant with its waters, each at 1 mol/L but for water, which is pure. Every method's barrier is along the path whose top is the lowest found by ωB97M-V, though it may start from a minimum beside that path, and every method's highest free energy is on that same path, which needn't be the lowest by the other methods. These calculations missed their check against measurements. ωB97M-V's barriers are 13 kJ/mol (17%) off on average for molecules in water, and order 49 of 53 clearly different pairs rightly, but its differences are about as far off as the measured ones are large. Against films' etch rates it's 27 kJ/mol (30%) off for Si, Ge and their compounds, and 44 (54%) too low for metals' oxides. It orders only 24 of 35 clear pairs of films rightly, and wrongly makes nitride faster than silica in dilute HF, and Ge slower than Si in H₂O₂.", "Water's own path also runs in such a bath, so a barrier above water's doesn't mean that this etchant slows the step."], "members": [{"member": "Si(OH)₃–OSiH₃", "note": "Associative.", "ωB97M-V": 48.8, "PBE0-D3(BJ)": 57.7, "r²SCAN-D4": 53.6, "LC-ωPBE-D3(BJ)": 52.2, "ωB97M-V in C-PCM": 53.4}, {"member": "Si(OH)₃–OSi(OH)₃", "note": "Associative.", "ωB97M-V": 40.2, "PBE0-D3(BJ)": 52.9, "r²SCAN-D4": 49.2, "LC-ωPBE-D3(BJ)": 45.5, "ωB97M-V in C-PCM": 43.4}], "agreement": {"margin": 4.0, "all methods": {"on_each_member's_sign": {"agree": 2, "disagree": 0}, "on_each_pair's_order": {"agree": 1, "disagree": 0}}, "PBE0-D3(BJ) against ωB97M-V": {"on_each_member's_sign": {"agree": 2, "disagree": 0}, "on_each_pair's_order": {"agree": 1, "disagree": 0}, "mean_difference": 10.8, "mean_absolute_difference_as_percent_of_the_mean_size": 24.3, "mean_absolute_difference_in_changes_between_members_as_percent_of_their_mean_size": 44.2}, "r²SCAN-D4 against ωB97M-V": {"on_each_member's_sign": {"agree": 2, "disagree": 0}, "on_each_pair's_order": {"agree": 1, "disagree": 0}, "mean_difference": 6.9, "mean_absolute_difference_as_percent_of_the_mean_size": 15.5, "mean_absolute_difference_in_changes_between_members_as_percent_of_their_mean_size": 48.8}, "LC-ωPBE-D3(BJ) against ωB97M-V": {"on_each_member's_sign": {"agree": 2, "disagree": 0}, "on_each_pair's_order": {"agree": 1, "disagree": 0}, "mean_difference": 4.35, "mean_absolute_difference_as_percent_of_the_mean_size": 9.8, "mean_absolute_difference_in_changes_between_members_as_percent_of_their_mean_size": 22.1}, "ωB97M-V in C-PCM against ωB97M-V": {"on_each_member's_sign": {"agree": 2, "disagree": 0}, "on_each_pair's_order": {"agree": 1, "disagree": 0}, "mean_difference": 3.9, "mean_absolute_difference_as_percent_of_the_mean_size": 8.8, "mean_absolute_difference_in_changes_between_members_as_percent_of_their_mean_size": 16.3}}}, {"quantity": "the path's highest free energy above the separate reactants at 25 °C, in kJ/mol", "methods_and_checks": ["Each cluster is a free molecule, whose name gives the bond that breaks after a dash, or as atoms 1 and 2 of its SMILES, and one step's rate isn't a film's etch rate. The functionals' values are def2-TZVPD single points by PySCF 2.15.1, in SMD water unless another continuum is named, on B3LYP-D4's structures, which a learned potential proposed, and with B3LYP-D4's vibrations. Any CCSD(T) is Psi4 1.11's DLPNO, with MP2's correction to the basis limit and ωB97M-V's solvation. The separate reactants are the cluster alone, and the etchant with its waters, each at 1 mol/L but for water, which is pure. Every method's barrier is along the path whose top is the lowest found by ωB97M-V, though it may start from a minimum beside that path, and every method's highest free energy is on that same path, which needn't be the lowest by the other methods. These calculations missed their check against measurements. ωB97M-V's barriers are 13 kJ/mol (17%) off on average for molecules in water, and order 49 of 53 clearly different pairs rightly, but its differences are about as far off as the measured ones are large. Against films' etch rates it's 27 kJ/mol (30%) off for Si, Ge and their compounds, and 44 (54%) too low for metals' oxides. It orders only 24 of 35 clear pairs of films rightly, and wrongly makes nitride faster than silica in dilute HF, and Ge slower than Si in H₂O₂.", "Water's own path also runs in such a bath, so a barrier above water's doesn't mean that this etchant slows the step."], "members": [{"member": "Si(OH)₃–OSiH₃", "ωB97M-V": 48.8, "PBE0-D3(BJ)": 50.1, "r²SCAN-D4": 41.7, "LC-ωPBE-D3(BJ)": 49.7, "ωB97M-V in C-PCM": 53.4}, {"member": "Si(OH)₃–OSi(OH)₃", "ωB97M-V": 40.2, "PBE0-D3(BJ)": 38.9, "r²SCAN-D4": 32.0, "LC-ωPBE-D3(BJ)": 41.0, "ωB97M-V in C-PCM": 43.4}], "agreement": {"margin": 4.0, "all methods": {"on_each_member's_sign": {"agree": 2, "disagree": 0}, "on_each_pair's_order": {"agree": 1, "disagree": 0}}, "PBE0-D3(BJ) against ωB97M-V": {"on_each_member's_sign": {"agree": 2, "disagree": 0}, "on_each_pair's_order": {"agree": 1, "disagree": 0}, "mean_difference": 0.0, "mean_absolute_difference_as_percent_of_the_mean_size": 2.9, "mean_absolute_difference_in_changes_between_members_as_percent_of_their_mean_size": 30.2}, "r²SCAN-D4 against ωB97M-V": {"on_each_member's_sign": {"agree": 2, "disagree": 0}, "on_each_pair's_order": {"agree": 1, "disagree": 0}, "mean_difference": -7.65, "mean_absolute_difference_as_percent_of_the_mean_size": 17.2, "mean_absolute_difference_in_changes_between_members_as_percent_of_their_mean_size": 12.8}, "LC-ωPBE-D3(BJ) against ωB97M-V": {"on_each_member's_sign": {"agree": 2, "disagree": 0}, "on_each_pair's_order": {"agree": 1, "disagree": 0}, "mean_difference": 0.85, "mean_absolute_difference_as_percent_of_the_mean_size": 1.9, "mean_absolute_difference_in_changes_between_members_as_percent_of_their_mean_size": 1.2}, "ωB97M-V in C-PCM against ωB97M-V": {"on_each_member's_sign": {"agree": 2, "disagree": 0}, "on_each_pair's_order": {"agree": 1, "disagree": 0}, "mean_difference": 3.9, "mean_absolute_difference_as_percent_of_the_mean_size": 8.8, "mean_absolute_difference_in_changes_between_members_as_percent_of_their_mean_size": 16.3}}}]}